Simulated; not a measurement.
{"formula": "SrCa2Si3O9", "space_group": "P-1", "property": "elastic stiffness", "method": {"name": "r²SCAN, from the stresses under strains of about 1% with the atoms relaxed, at 0 K", "program": "dft", "known_error": "In our tests of r²SCAN on semiconductors and insulators without moments, the bulk modulus was typically 6% from the measured one (167 crystals), and the shear modulus 4%, mostly too high (57)."}, "notes": ["The constants are the independent ones, in Voigt's notation, with x along a and y in the plane of a and b.", "The first three moduli are a polycrystal's, as Hill's means of Reuss's and Voigt's bounds, and they give the sound speeds and the Debye temperature. The hydrostatic bulk modulus is a single crystal's, in the limit of zero pressure. The minimum conductivity is Cahill's estimate of what vibrations alone would carry in the same solid fully disordered, at high temperature, and isn't the crystal's.", "An elastically stable crystal can still have unstable vibrations.", "The remaining notes are on the crystal's structure and ground state.", "The gap in r²SCAN is typically 20 to 30% too narrow, by our tests."], "values": {"bulk_modulus_GPa": 84.0, "shear_modulus_GPa": 48.1, "young_modulus_GPa": 121, "poisson_ratio": 0.26, "elastically_stable": true, "elastic_constants_GPa": {"C11": 155, "C12": 49.3, "C13": 41.9, "C22": 152, "C23": 43.4, "C33": 190, "C44": 36.9, "C55": 42.3, "C66": 51.1, "C14": -4.2, "C15": -1.1, "C16": -13.6, "C24": 9.0, "C25": -3.0, "C26": -8.3, "C34": 12.3, "C35": 2.2, "C36": -1.9, "C45": -1.5, "C46": -6.4, "C56": -4.7}, "density_g_per_cm3": 3.43, "hydrostatic_bulk_modulus_GPa": 82.8, "bulk_modulus_bounds_GPa": [82.8, 85.2], "shear_modulus_bounds_GPa": [45.9, 50.3], "universal_anisotropy_index": 0.5, "bulk_over_shear_modulus": 1.75, "young_moduli_along_x_y_z_GPa": [129, 129, 168], "linear_compressibilities_along_x_y_z_per_TPa": [4.26, 4.41, 3.41], "longitudinal_sound_speed_km_per_s": 6.57, "transverse_sound_speed_km_per_s": 3.75, "mean_sound_speed_km_per_s": 4.16, "debye_temperature_K": 530, "minimum_lattice_thermal_conductivity_W_per_m_K": 1.4}, "structure": {"cell": {"a": 6.666, "b": 6.673, "c": 9.422, "alpha": 83.03, "beta": 70.14, "gamma": 77.1}, "sites": [["Sr", "2i", 0.1993, 0.0722, 0.1471], ["Ca", "2i", 0.2593, 0.7313, 0.5048], ["Ca", "2i", 0.4387, 0.5647, 0.8302], ["Si", "2i", 0.0159, 0.5566, 0.1963], ["Si", "2i", 0.2185, 0.2298, 0.5177], ["Si", "2i", 0.3457, 0.0959, 0.786], ["O", "2i", 0.007, 0.6428, 0.3583], ["O", "2i", 0.103, 0.2322, 0.8823], ["O", "2i", 0.1262, 0.6205, 0.7648], ["O", "2i", 0.142, 0.1235, 0.4086], ["O", "2i", 0.2592, 0.4767, 0.0918], ["O", "2i", 0.3049, 0.0412, 0.6322], ["O", "2i", 0.3952, 0.8999, 0.8927], ["O", "2i", 0.3944, 0.3729, 0.4435], ["O", "2i", 0.4697, 0.7695, 0.2521]], "relaxed_in": "r²SCAN", "starting_structure": "a guess, made by putting other elements into another crystal's structure, and relaxing or resizing it with learned potentials"}, "ground_state": {"method": "r²SCAN", "program": "dft", "energy_above_hull_meV_per_atom": 2, "magnetic_order": "none"}, "run_times": {"this_property": ["r²SCAN relaxation in a fixed cell for the elastic constants, 13 runs (30 atoms, 60 k-points): from 24 s (3 steps) to 40 s (6 steps) on 16 vCPUs (AMD EPYC), summing to 7.0 min."]}}